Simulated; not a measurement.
{"what": "One He atom of 25 eV hits a monolayer of MoS₂, along the normal, as an ion from a plasma would", "aimed_at": "a point 0.1 Å from the highest Mo atom", "series": "Other records change one of the energy, the projectile, the angle, the aim and the surface.", "method": "Born–Oppenheimer dynamics on r²SCAN forces from plane-wave PAW DFT in VASP, at a cutoff of 400 eV, with the PAW files S_GW, Mo_sv_GW and He_GW, the Γ point, Gaussian smearing of 0.08 eV and no dipole correction. Our script moved the atoms by velocity Verlet, with a varying time step. The slab was relaxed in r²SCAN, to forces of 0.01 eV/Å, and starts at rest, with no thermal or zero-point motion. The He arrives as a neutral atom with 25 eV far from the surface, and stands for an ion that has been neutralised on its way in. Atoms over 7.1 Å to the side of the first contact have a weak friction, which takes up what would have spread sideways, unless the projectile has touched them or they're off their sites. Spin-polarised states are tried as atoms come loose. They're also tried every 70 steps while a bond is broken. If a trial's state is lower, and the atom or group that gains the moment is loose, that gets the difference back as motion, having been pulled back by too high a state. Otherwise the difference is lost. Whatever comes clear of the slab is taken out of the cell, and its energy is corrected for the rest of its way by calculating it and the slab apart. The run ends 60 fs after the last atom had 1 eV or was on its way out, or at a limit of time or steps. It goes on for up to 510 fs after the hardest collision while a halogen, or a projectile heavier than He, is driven in and most of the energy is potential, since it may then rebound. If a bond has changed, or the slab has gained or lost an atom, it's then relaxed with its back held, which is a sudden quench.", "surface": "The sheet has the bulk crystal's lattice, and hangs free. For this impact it was repeated sideways, to 2.25 times the area. The cell is Mo₃₆S₇₂, over 314 Å², and 3.1 Å thick.", "known_errors": "This is one trajectory, and no yield or mean. The first collision changes smoothly with the aim and the energy, but what leaves and what damage stays can change wholly with a shift of a few tenths of an Å, as a real surface's vibrations would bring. The surface is undamaged, where one under a plasma is soon disordered. The electrons stay in their ground state, so an ion's neutralisation energy and any heating of the electrons are left out. Along the part of its path that lies no more than 1 Å outside the slab, Lindhard and Scharff's formula puts the projectile's loss to them at 0.9 eV (3% of its energy), which is only a rough guide for so slow an atom. The usual cells' sizes and frictions were tested with the learned potential NEP89 and a ZBL repulsion, on 780 impacts of Ar at 25 to 75 eV on 13 surfaces, against cells of about 800 to 1,500 atoms, which for the amorphous ones were wider but no deeper. The projectile's fate was the same in 97%, and the energy that it kept differed by a mean 0.4% of the impact's. Where either cell lost an atom off its top, both lost as many in about 70%. The counts of broken bonds differed by 28% of their mean. The sheet has no substrate, which would stiffen it, and could catch or send back what passes through. This sort of impact hasn't been checked against measurements.", "depths": "Depths count down from the host's top, which is the highest atom of its own elements in the slab at rest, outside any loose molecule, and are negative above that. Bonds are judged by distance.", "first_atoms_near_the_line_of_flight_in_r²SCAN": [{"atom": "S", "depth_Å": 0.0, "off_the_line_by_Å": 1.77, "bonded_to": "3 Mo", "its_shortest_bond_Å": 2.4, "Bader_charge_e": -0.65}, {"atom": "S", "depth_Å": 0.0, "off_the_line_by_Å": 1.8, "bonded_to": "3 Mo", "its_shortest_bond_Å": 2.4, "Bader_charge_e": -0.65}, {"atom": "S", "depth_Å": 0.0, "off_the_line_by_Å": 1.93, "bonded_to": "3 Mo", "its_shortest_bond_Å": 2.4, "Bader_charge_e": -0.65}, {"atom": "Mo", "depth_Å": 1.56, "off_the_line_by_Å": 0.1, "bonded_to": "6 S", "its_shortest_bond_Å": 2.4, "Bader_charge_e": 1.29}], "outcome_in_r²SCAN": "The He is reflected, and keeps 21.33 eV (85.3% of its energy). Nothing else leaves within 90 fs. No bond is left broken or new.", "the_trajectory_in_r²SCAN": {"fs": 90, "steps": 74, "the_projectile's_greatest_depth_Å": 0.58, "its_closest_approaches_Å": {"Mo": 0.99, "S": 1.78}, "what_came_clear": [{"what": "He", "through": "the top", "clear_after_fs": 22, "kinetic_energy_far_away_eV": 21.33, "degrees_from_the_normal": 2, "turned_by_degrees": 178, "cost_of_the_rest_of_its_way_when_taken_out_eV": -0.01}], "greatest_kinetic_energy_of_one_of_the_slab's_atoms_eV": {"S": {"in_the_trajectory": 0.49, "from_a_head-on_collision_of_two_free_atoms": 9.87}, "Mo": {"in_the_trajectory": 2.91, "from_a_head-on_collision_of_two_free_atoms": 3.84}}, "where_the_energy_is_at_the_end_eV": {"the_motion_of_all_that_left": 21.33, "the_motion_of_all_that_stayed": 1.51, "potential_energy": 2.27, "taken_up_by_friction": 0.0, "lost_by_the_total's_error": -0.11}, "some_steps": {"columns": ["fs", "the projectile's depth, Å", "its kinetic energy, eV", "its nearest atom, Å", "the slab's kinetic energy, eV", "the potential energy, eV"], "rows": [[0.4, -2.37, 24.95, "S 2.96", 0.0, 0.05], [2.3, -1.72, 24.66, "S 2.47", 0.0, 0.34], [4.2, -1.07, 23.45, "S 2.07", 0.0, 1.55], [6.1, -0.43, 20.12, "S 1.83", 0.02, 4.86], [8.3, 0.22, 15.27, "Mo 1.35", 0.1, 9.52], [10.2, 0.58, 0.36, "Mo 0.99", 0.78, 24.01], [12.5, 0.25, 12.98, "Mo 1.37", 2.93, 9.09], [14.9, -0.41, 17.35, "S 1.86", 3.29, 4.46], [17.1, -1.06, 20.06, "S 2.11", 3.21, 1.82], [19.1, -1.72, 21.04, "S 2.52", 2.95, 1.1], [21.2, -2.37, 21.29, "S 3.02", 2.63, 1.18], [64.7, null, null, null, 1.9, 1.86]]}}, "the_hardest_collision": {"about": "The step with the greatest force on the projectile, before anything had left. Its potential energy counts from the slab at rest and the projectile far away, and is a single point in each method on r²SCAN's structures.", "fs": 10.2, "depth_Å": 0.58, "nearest_atom": "Mo", "distance_Å": 0.99, "r²SCAN_force_eV_per_Å": 89.1, "the_projectile's_kinetic_energy_eV": 0.36, "potential_energy_eV": {"r²SCAN": 24.01, "r²SCAN+rVV10": 23.97, "PBEsol": 23.37, "RPBE": 24.27}, "the_methods'_spread": "0.90 eV, which is 4% of the impact's energy"}, "starting_structure": {"about": "36 atoms at and beneath the first contact, relaxed in r²SCAN. All places are in Cartesian Å, with x and y from the aim, and z from the host's top. The line of flight crosses x = y = 0 at z = -1.56.", "cell": [[-19.039, 0.0, 0.0], [-9.52, -16.488, 0.0], [0.0, 0.0, 17.1]], "r²SCAN_gap_on_these_k-points_eV": 1.78, "atoms": ["S 1.49 -0.95 0.00", "S -0.09 1.80 0.00", "S -1.68 -0.95 0.00", "S 3.08 1.80 0.00", "S -0.09 -3.70 0.00", "S -3.27 1.80 0.00", "S 4.67 -0.95 0.00", "S 1.49 4.55 0.00", "S 3.08 -3.70 0.00", "S -1.68 4.55 0.00", "S -3.27 -3.70 0.00", "S -4.85 -0.95 0.00", "Mo -0.09 -0.03 -1.56", "Mo 3.08 -0.03 -1.56", "Mo 1.49 2.71 -1.56", "Mo 1.49 -2.78 -1.56", "Mo -1.68 2.71 -1.56", "Mo -1.68 -2.78 -1.56", "Mo -3.27 -0.03 -1.56", "Mo 4.67 2.71 -1.56", "Mo 4.67 -2.78 -1.56", "Mo -0.09 5.46 -1.56", "Mo -0.09 -5.53 -1.56", "Mo -4.85 2.71 -1.56", "S 1.49 -0.95 -3.11", "S -0.09 1.80 -3.11", "S -1.68 -0.95 -3.11", "S 3.08 1.80 -3.11", "S -0.09 -3.70 -3.11", "S -3.27 1.80 -3.11", "S 4.67 -0.95 -3.11", "S 1.49 4.55 -3.11", "S 3.08 -3.70 -3.11", "S -1.68 4.55 -3.11", "S -3.27 -3.70 -3.11", "S -4.85 -0.95 -3.11"]}, "run_times": ["r²SCAN relaxation in VASP (108 atoms): 1,553 s on 32 vCPUs (AMD EPYC).", "single points of a free atom or molecule in VASP, in several spin states (r²SCAN) (1 atoms): 33 s on 16 vCPUs (AMD EPYC).", "a leg of a r²SCAN trajectory in VASP (109 atoms): 7,112 s on 32 vCPUs (Intel Xeon).", "single points in VASP (r²SCAN, r²SCAN+rVV10, PBEsol, RPBE), 2 runs (108 to 109 atoms): 686 to 1,070 s each on 32 vCPUs (Intel Xeon).", "single points of a free atom or molecule in VASP, in several spin states (r²SCAN, r²SCAN+rVV10, PBEsol, RPBE) (1 atoms): 79 s on 16 vCPUs (AMD EPYC).", "r²SCAN single point in VASP, with Bader's charges by critic2 (108 atoms): 309 s on 32 vCPUs (AMD EPYC)."]}